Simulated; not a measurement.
{"subject": "Segregation of N to the Σ3 (111)[1-10] symmetric tilt boundary of Cu (fcc)", "series": ["Guests at the Σ3 (111)[1-10] symmetric tilt boundary of Cu (fcc), in which the guest changes", "N at the grain boundaries of Cu (fcc), in which the boundary changes", "N at the Σ3 (111)[1-10] symmetric tilt boundary of fcc metals, in which the host changes"], "method": "Plane-wave PAW r²SCAN, at a cutoff of 510 eV, with no spin–orbit coupling, zero-point energy or entropy. The periodic cell has 144 sites and one guest for every 0.66 nm² of the boundary, 8.8 Å from its images. Its size is fixed, and its second boundary, whose atoms are held, is 12.4 Å away. The learned potential PET-MAD proposed forms at the boundary from 33 starts. r²SCAN relaxed 6 of those forms, mostly the likeliest to be lowest. The perfect crystal, in a cell of 108 sites, was searched likewise. The starts had the guest both on sites and in holes, and an atom that it replaces goes to the perfect crystal. A guest beside a vacancy wasn't tried, and a large one may lie lower there. Relaxations ran to 0.015 eV/Å, looser than the program's default, on 6 k-points with a Gaussian smearing of 0.25 eV. Each energy is a single point on 35 k-points, at a smearing of 0.15 eV, with a search for lower electronic states, extrapolated to no smearing. In those the program solves a few k-points and interpolates to the rest, which isn't its default, and the search's trials take a coarser mesh. The other cells' meshes are about as dense. The other methods are such single points on r²SCAN's lowest structures, scaled to their own volume of Cu: PBEsol (480 eV, lengths × 0.9964) and RPBE (480 eV, lengths × 1.0269). Neighbours are an element's atoms up to 1.25 times as far as its nearest. A segregation energy is a form's energy less that of the guest's lowest form in the perfect crystal, so a negative one means that the boundary binds it. Whether the guest would dissolve or precipitate isn't tested.", "known_errors": "In our tests on 14 cases in metals, twice the area moved the lowest segregation energy by 0.04 eV on average (6% of the mean size, and at most 0.20 eV), and the change in the work of separation by 0.05 eV on average (5% of the mean size, and at most 0.39 eV). Harder searches on other potentials found a form over 0.05 eV lower, in the bulk or at the boundary, in none of 40 random cases, and on the faces in 1 of 40.", "lab_check": "This sort missed its lab check, of segregation energies in metals. Differences between guests' enthalpies in one metal were off by 0.43 eV, or 139% of their measured size. The median of three of our higher-energy boundaries stood for a polycrystal. Ours is the lowest site's energy at 0 K, while a measurement is made hot, and averages over many sites.", "clean_boundary": {"method": "r²SCAN", "crystal": "fcc", "sigma": 3, "disorientation_deg": 60.0, "energy_J_m2": 0.024, "excess_volume_A": -0.0, "work_of_separation_J_m2": 3.15, "roomiest_hole_radius_A": 1.79, "roomiest_hole_radius_in_the_bulk_A": 1.79, "repeat_in_coincidence_cells": 1, "found_by": "A search of 3,379 trials on interatomic potentials, ranked by the learned PET-MAD, varied the grains' slide, the boundary's number of atoms and its repeat, at the crystal's composition. r²SCAN relaxed the lowest candidates, and this is the lowest of those that ended soundly, or the simplest that ties with it."}, "in_the_perfect_crystal": [{"form": "interstitial", "r²SCAN": {"nearest_site_of_the_clean_cell_A": 1.79, "guest_to_neighbours_A": {"Cu": [1.91, 1.91, 1.91, 1.91, 1.91, 1.91]}, "guest_Voronoi_volume_A3": 7.0, "largest_move_of_the_host_A": 0.13, "guest_Bader_charge_e": -1.26}}, {"form": "off its site, with one Cu site left empty 1.6 Å away", "r²SCAN": {"site_without_the_guest": {"neighbours": "12 Cu at a mean 2.53 Å", "Voronoi_volume_A3": 11.4}, "guest_off_that_site_A": 1.63, "guest_to_neighbours_A": {"Cu": [1.88, 1.89, 1.89, 1.89, 1.98]}, "guest_Voronoi_volume_A3": 9.6, "largest_move_of_the_host_A": 0.1, "guest_Bader_charge_e": -1.16, "above_the_lowest_eV": 0.8}}], "at_the_boundary": [{"form": "interstitial, 1.0 Å from the plane", "such_places_per_nm2": 36.13, "r²SCAN": {"nearest_site_of_the_clean_cell_A": 1.75, "guest_to_neighbours_A": {"Cu": [1.91, 1.91, 1.91, 1.92, 1.92, 1.92]}, "guest_Voronoi_volume_A3": 7.0, "largest_move_of_the_host_A": 0.16, "guest_Bader_charge_e": -1.25, "segregation_energy_eV": -0.09}}, {"form": "interstitial, 3.1 Å from the plane", "such_places_per_nm2": 36.13, "r²SCAN": {"nearest_site_of_the_clean_cell_A": 1.76, "guest_to_neighbours_A": {"Cu": [1.91, 1.91, 1.91, 1.91, 1.91, 1.91]}, "guest_Voronoi_volume_A3": 7.0, "largest_move_of_the_host_A": 0.15, "guest_Bader_charge_e": -1.26, "segregation_energy_eV": 0.02}}, {"form": "off its site, 1.1 Å from the plane, with one Cu site left empty 1.7 Å away", "such_places_per_nm2": 36.13, "r²SCAN": {"site_without_the_guest": {"neighbours": "12 Cu at a mean 2.53 Å", "Voronoi_volume_A3": 11.4}, "guest_off_that_site_A": 1.69, "guest_to_neighbours_A": {"Cu": [1.88, 1.88, 1.89, 1.89, 1.96]}, "guest_Voronoi_volume_A3": 9.6, "largest_move_of_the_host_A": 0.1, "guest_Bader_charge_e": -1.16, "segregation_energy_eV": 0.71}}, {"form": "off its site, 0.9 Å from the plane, with one Cu site left empty 1.7 Å away", "such_places_per_nm2": 18.06, "r²SCAN": {"site_without_the_guest": {"neighbours": "12 Cu at a mean 2.53 Å", "Voronoi_volume_A3": 11.4}, "guest_off_that_site_A": 1.67, "guest_to_neighbours_A": {"Cu": [1.88, 1.89, 1.89, 1.89, 1.96]}, "guest_Voronoi_volume_A3": 9.6, "largest_move_of_the_host_A": 0.13, "guest_Bader_charge_e": -1.16, "segregation_energy_eV": 0.76}}, {"form": "interstitial, on the plane", "such_places_per_nm2": 18.06, "r²SCAN": {"nearest_site_of_the_clean_cell_A": 1.44, "guest_to_neighbours_A": {"Cu": [1.82, 1.82, 1.82, 1.99, 1.99]}, "guest_Voronoi_volume_A3": 8.1, "largest_move_of_the_host_A": 0.37, "guest_Bader_charge_e": -1.15, "segregation_energy_eV": 0.87}}], "lowest_form": {"segregation_energy_eV": {"r²SCAN": -0.09, "PBEsol": -0.09, "RPBE": -0.08}, "agreement": "The methods agree on the sign. In r²SCAN, PBEsol and RPBE the boundary binds the guest. They span 0.01 eV, or 11% of the largest."}, "cohesion": {"method": "The cell is parted at the weakest cut that was found for the clean boundary (others may be as weak) by 13 Å of vacuum, with a dipole correction, and relaxed. The change in the work of separation is the guest's energy on the faces less that in its lowest form at the boundary (Rice and Wang's measure), so a positive one strengthens it and a negative one embrittles it. This is ideal brittle parting, with no plasticity, and it matters only as far as the guest gathers there. r²SCAN relaxed 3 of the potential's forms on the faces.", "lab_check": "This sort passed its lab check, of the sign of a guest's effect on cohesion in metals. Most of those measurements are loose, and the size of the change is unchecked.", "with_the_guest_in_its_lowest_form_on_or_just_under_either_face": {"form": "added, 1.1 Å beyond the outermost plane of a face", "r²SCAN": {"guest_to_neighbours_A": {"Cu": [1.82, 1.82, 1.82]}, "largest_move_of_the_host_A": 0.15, "guest_Bader_charge_e": -0.98, "change_in_work_function_eV": 0.28, "segregation_energy_eV": -0.69}, "change_in_work_of_separation_eV_per_guest": {"r²SCAN": -0.59, "PBEsol": -0.64, "RPBE": -0.63}, "at_this_coverage": {"r²SCAN": {"J_m2": -0.14, "percent_of_the_clean_work": -4.5}}, "agreement": "The methods agree on the sign. In r²SCAN, PBEsol and RPBE it lowers the work of separation of the boundary. They span 0.05 eV, or 8% of the largest."}, "with_the_guest_left_where_that_cut_finds_it": "the same form"}, "structure": {"about": "The lowest form at the boundary, relaxed in r²SCAN, in Å, from the guest outwards. The boundary is normal to z.", "cell": [[7.585, -4.379, 0.0], [7.585, 4.379, 0.0], [0.0, 0.0, 24.772]], "atoms": "N 0.00 0.00 0.00; Cu -1.35 0.78 1.10; Cu 1.35 0.78 1.10; Cu 0.00 -1.56 1.10; Cu 1.34 -0.77 -1.13; Cu -1.34 -0.77 -1.14; Cu 0.00 1.55 -1.14; Cu 0.00 2.94 1.02; Cu -2.55 -1.47 1.02; Cu 2.55 -1.47 1.03; Cu -2.55 1.47 -1.08; Cu 0.00 -2.95 -1.08; Cu 2.55 1.47 -1.08; Cu 0.00 0.00 -3.18; Cu 0.01 1.46 3.13; Cu -1.26 -0.74 3.13; Cu 1.28 -0.74 3.13; Cu -3.81 0.73 1.02; Cu 3.81 0.73 1.02; Cu -3.81 -0.73 -1.07; Cu 3.81 -0.73 -1.07; Cu -2.54 0.00 -3.15; Cu -1.27 2.20 -3.15; Cu -1.27 -2.20 -3.15; Cu 1.28 2.20 -3.15; Cu 2.54 0.00 -3.15; Cu 1.27 -2.20 -3.15; Cu -2.54 1.47 3.11; Cu 2.56 1.47 3.11; Cu 0.01 -2.95 3.11; Cu -1.26 3.63 3.09; Cu -3.78 -0.72 3.09; Cu 1.28 3.63 3.09; Cu -2.51 -2.92 3.09; Cu 3.79 -0.72 3.09; Cu 2.52 -2.92 3.09; Cu 0.01 -0.01 5.17; Cu -5.04 -1.45 1.01; Cu 5.04 -1.45 1.02; Cu -5.05 1.45 -1.07; Cu 5.05 1.45 -1.07; Cu -3.79 -2.19 -3.14; Cu 0.00 4.37 -3.14; Cu 3.79 -2.19 -3.14; Cu -1.26 0.73 -5.21; Cu 0.00 -1.47 -5.21; Cu 1.27 0.73 -5.21; Cu -1.26 2.18 5.17; Cu -2.52 0.00 5.17; Cu 1.28 2.18 5.16; Cu -1.25 -2.20 5.16; Cu 2.54 0.00 5.17; Cu 1.27 -2.20 5.17; Cu -5.06 0.00 -3.14; Cu 5.06 0.00 -3.14; Cu -2.52 -1.46 -5.21; Cu 0.00 2.92 -5.21; Cu 2.53 -1.46 -5.21; Cu -6.31 0.71 1.02; Cu 6.32 0.71 1.01; Cu 6.31 -0.72 -1.07; Cu -6.31 -0.72 -1.07; Cu -3.79 0.73 -5.20; Cu 3.80 0.73 -5.20; Cu 0.01 4.36 5.15; Cu -3.77 -2.19 5.15; Cu -3.79 2.19 5.15; Cu -5.05 -0.01 5.14; Cu 5.07 -0.01 5.14; Cu -1.25 0.72 7.23; Cu 1.28 0.72 7.22; Cu 0.01 -1.47 7.22; Cu -5.05 -1.46 -5.20; Cu 5.05 -1.46 -5.20; Cu -1.25 -0.74 -7.27; Cu 0.01 1.45 -7.27; Cu 1.27 -0.73 -7.27; Cu 0.01 2.91 7.22; Cu -2.51 -1.47 7.22; Cu 2.54 -1.47 7.22; Cu -2.52 1.46 -7.26; Cu 0.01 -2.93 -7.26; Cu 2.54 1.46 -7.26; Cu -2.52 2.91 7.21; Cu -3.78 0.72 7.21; Cu 3.81 0.72 7.21; Cu -6.32 0.72 -5.20; Cu -3.78 -0.73 -7.26; Cu -1.26 3.64 -7.26; Cu 6.33 0.72 -5.20; Cu -2.52 -2.93 -7.26; Cu 1.28 3.64 -7.26; Cu 3.80 -0.73 -7.26; Cu -5.04 -1.46 7.21; Cu -5.05 1.45 -7.26; Cu 0.01 -0.01 -9.32; Cu 0.02 1.45 9.28; Cu -1.25 -0.74 9.28; Cu 1.28 -0.74 9.28; Cu -6.31 0.72 7.21; Cu 6.33 0.72 7.21; Cu -2.51 -0.01 -9.32; Cu -1.25 2.18 -9.32; Cu -1.25 -2.20 -9.32; Cu 1.28 2.18 -9.32; Cu 1.28 -2.20 -9.32; Cu 2.54 -0.01 -9.32; Cu -2.52 1.45 9.27; Cu 2.55 1.45 9.27; Cu 0.01 -2.93 9.27; Cu -1.25 3.64 9.27; Cu -3.78 -0.74 9.27; Cu 1.28 3.64 9.27; Cu -2.51 -2.93 9.27; Cu 3.81 -0.74 9.27; Cu -3.78 2.18 -9.32; Cu -3.78 -2.20 -9.32; Cu 0.02 4.37 -9.32; Cu -5.04 -0.01 -9.32; Cu 5.07 -0.01 -9.32; Cu -5.04 1.45 9.27; Cu 0.02 -0.01 11.33; Cu -1.24 0.72 -11.38; Cu 0.02 -1.47 -11.38; Cu 1.28 0.72 -11.38; Cu -2.51 -0.01 11.33; Cu -1.25 2.18 11.33; Cu -1.25 -2.20 11.33; Cu 1.28 2.18 11.33; Cu 1.28 -2.20 11.33; Cu 2.55 -0.01 11.33; Cu -2.51 -1.47 -11.38; Cu 0.02 2.91 -11.38; Cu 2.55 -1.47 -11.38; Cu -3.77 0.72 -11.38; Cu -2.51 2.91 -11.38; Cu -1.24 -3.66 -11.38; Cu 3.81 0.72 -11.38; Cu -3.78 2.18 11.33; Cu -3.77 -2.20 11.33; Cu 0.02 4.37 11.33; Cu -5.04 -0.01 11.33; Cu 5.07 -0.01 11.33; Cu -5.04 -1.47 -11.38; Cu -6.30 0.72 -11.38"}, "run_times": ["relaxations with the learned potential PET-MAD, which propose the guest's sites, 3 runs (108 to 144 atoms): 140 to 190 s each on 16 vCPUs (AMD EPYC).", "r²SCAN relaxation, 3 runs (108 to 109 atoms): 95 to 154 s each on 8 vCPUs (AMD EPYC).", "r²SCAN single point, with a search for lower electronic states, in the DFT code, 4 runs (108 to 145 atoms): 36 to 61 s each on one H200.", "r²SCAN single point, with a search for lower electronic states, in the DFT code, 2 runs (108 to 109 atoms): 411 to 414 s each on 16 vCPUs (AMD EPYC).", "PBEsol stresses of the perfect crystal, for its lattice, in the DFT code (1 atoms): 4 s on 16 vCPUs (AMD EPYC).", "PBEsol single point, with a search for lower electronic states, in the DFT code, 5 runs (108 to 145 atoms): 22 to 40 s each on one H200.", "RPBE stresses of the perfect crystal, for its lattice, in the DFT code (1 atoms): 5 s on 16 vCPUs (AMD EPYC).", "RPBE single point, with a search for lower electronic states, in the DFT code, 3 runs (109 to 145 atoms): 28 to 43 s each on one H200.", "RPBE single point, with a search for lower electronic states, in the DFT code, 3 runs (108 to 145 atoms): 28 to 46 s each on one H100.", "r²SCAN relaxation, 5 runs (144 to 145 atoms): 12 to 20 s each on one H100.", "r²SCAN relaxation, 6 runs (144 to 145 atoms): 153 to 636 s each on 16 vCPUs (AMD EPYC).", "r²SCAN relaxation, 2 runs (144 to 145 atoms): 10 to 22 s each on one H200.", "r²SCAN single point, with a search for lower electronic states, in the DFT code, 6 runs (144 to 145 atoms): 51 to 84 s each on one H100.", "PBEsol single point, with a search for lower electronic states, in the DFT code (145 atoms): 42 s on one H100."]}